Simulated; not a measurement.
{"subject": "Diffusion of Ag along the Σ5 (001) twist boundary of Cu (fcc)", "series": ["Solutes and the host's own atoms diffusing along the Σ5 (001) twist boundary of Cu (fcc), in which the moving element changes", "Diffusion of Ag along grain boundaries of Cu (fcc), in which the boundary changes", "Diffusion of Ag along the Σ5 (001) twist boundary of metals, in which the host changes"], "method": "Plane-wave PAW r²SCAN, at a cutoff of 450 eV, with no spin–orbit coupling, zero-point energy, tunnelling or entropy. The periodic cell has 150 sites and one defect, 8.0 Å from its images. Its size is fixed, as are the atoms at its second boundary, 14.6 Å away on one side and 12.8 Å on the other side. The perfect crystal's cell has 108 sites, and meshes that are about as dense. A learned potential proposed the defect's forms and the hops between them, some of several atoms at once, within about 4.5 Å of the boundary. An optimiser of ours then relaxed on r²SCAN's forces the forms that might be lowest, and the forms and saddles of the lowest routes, aiming at 0.03 eV/Å, on 6 k-points and with a Gaussian smearing of 0.25 eV. Those runs had no spin. It passed by those of the host's hops that the potential, corrected by the case's DFT results, put about 0.3 eV or more under their route's top. For some lesser hop it found only a path that stays under the route's top, and no saddle. Hops in which atoms pass from site to site in a ring round the cell were left out. Each relaxed hop was traced from end to end, in steps that move no atom by more than about 1 Å, so a short one may have no points but its ends and its top. No frequencies were calculated. Each energy is a single point on 33 k-points, with a search for lower electronic states, extrapolated from a smearing of 0.15 eV. There the program solves a few k-points and interpolates to the rest, and the search's trials take a coarser mesh. The other methods are such single points on r²SCAN's deciding structures, on 33 k-points, scaled to their own volume of Cu: PBEsol (360 eV, lengths × 0.9964) and RPBE (360 eV, lengths × 1.0269). Lengths, charges and moments are r²SCAN's. A route is a chain of hops that carries Ag on without end, at least partly along the named direction, and its migration barrier is its highest point over that defect's lowest form. A guest and its vacancy or extra atom travel together, within about half the cell's width, so routes on which they part are left out. Each activation energy counts from the lowest state in its own cell, so where the boundary binds the mover it can have a higher one than the crystal and still carry more. An activation energy adds the cost of forming that defect from the lowest state of Ag in the same cell, with the host's atoms taken from or given to the perfect crystal.", "known_errors": "In random cases without a gap, a second search, twice as hard and on another potential, changed the easiest direction's value by 0.03 eV on average (2% of the mean value), and by over 0.1 eV in 4 of 32, and the other direction's by 0.02 eV on average (1% of the mean value), and by over 0.1 eV in 3 of 32. In tests, mostly of metals' grain boundaries, a new search in a cell of about twice the area changed the easiest direction's value by 0.15 eV on average (8% of the mean value), and by over 0.1 eV in 7 of 12, and the other direction's by 0.13 eV on average (6% of the mean value), and by over 0.1 eV in 3 of 11. One ordered boundary or interface at 0 K isn't a real one, which is more disordered and has many routes.", "lab_check": "This sort missed its lab check, of activation energies in metals. Differences between guests in one metal were off by 0.41 eV, or 148% of their measured size. Differences between metals' self-diffusion were off by 0.50 eV, or 54% of their measured size. Most guests' measurements are of the triple product, which includes segregation, and were compared with the route's top over the guest in the perfect crystal. The median of three of our higher-energy boundaries stood for a polycrystal. Each was taken in its easiest direction, though a real polycrystal needs the harder ones too.", "clean_boundary": {"method": "r²SCAN", "crystal": "fcc", "sigma": 5, "disorientation_deg": 36.87, "energy_J_m2": 0.824, "excess_volume_A": 0.3, "work_of_separation_J_m2": 2.66, "roomiest_hole_radius_A": 1.87, "roomiest_hole_radius_in_the_bulk_A": 1.79, "repeat_in_coincidence_cells": 1, "found_by": "A search of 11,328 trials on interatomic potentials, ranked by the learned PET-MAD, varied the grains' slide, the boundary's number of atoms and its repeat, at the crystal's composition. r²SCAN relaxed the lowest candidates, and this is the lowest of those that ended soundly, or the simplest that ties with it. Another form lies within 3% of its energy."}, "doubts": ["Some of these results are doubtful; see the notes after them."], "in_the_perfect_crystal": [{"defect": "Ag on a site", "searched": {"PET-MAD": {"starts": 5, "forms": 1}, "r²SCAN": {"forms": 1}}, "forms": [{"form": "A", "Ag": {"neighbours_A": {"Cu": [2.59, 2.59, 2.59, 2.59, 2.59, 2.59, 2.59, 2.59, 2.59, 2.59, 2.59, 2.59]}, "next_atom_beyond_those_A": 3.57, "Voronoi_volume_A3": 12.3, "from_the_nearest_Cu_site_A": 0.0, "Bader_charge_e": -0.17}, "over_the_lowest_form_eV": {"r²SCAN": 0.0}}], "lowest_form_over_the_lowest_state_of_Ag_here_eV": {"r²SCAN": 0.0, "PBEsol": 0.0, "RPBE": 0.0}}, {"defect": "Ag in place of Cu, with one Cu vacancy", "searched": {"PET-MAD": {"starts": 20, "forms": 6, "paths": 13}, "r²SCAN": {"forms": 2, "paths": 2, "further_tops_looked_at": 1}}, "forms": [{"form": "A", "Ag": {"neighbours_A": {"Cu": [2.55, 2.55, 2.55, 2.55, 2.59, 2.59, 2.63, 2.64, 2.64, 2.64, 2.69]}, "next_atom_beyond_those_A": 3.43, "Voronoi_volume_A3": 13.5, "from_the_nearest_Cu_site_A": 0.14, "Bader_charge_e": -0.15}, "emptiest_Cu_site_before_it_was_emptied": {"neighbours_A": {"Cu": [2.53, 2.53, 2.53, 2.53, 2.53, 2.53, 2.53, 2.53, 2.53, 2.53, 2.53, 2.53]}, "next_atom_beyond_those_A": 3.58, "Voronoi_volume_A3": 11.4}, "nearest_atom_to_that_site_now_A": 2.38, "Ag_to_that_A": 2.38, "over_the_lowest_form_eV": {"r²SCAN": 0.0}}, {"form": "B", "Ag": {"neighbours_A": {"Cu": [2.58, 2.59, 2.59, 2.59, 2.59, 2.59, 2.6, 2.6, 2.6, 2.6, 2.6, 2.6]}, "next_atom_beyond_those_A": 3.56, "Voronoi_volume_A3": 12.3, "from_the_nearest_Cu_site_A": 0.02, "Bader_charge_e": -0.17}, "emptiest_Cu_site_before_it_was_emptied": {"neighbours_A": {"Cu": [2.53, 2.53, 2.53, 2.53, 2.53, 2.53, 2.53, 2.53, 2.53, 2.53, 2.53, 2.53]}, "next_atom_beyond_those_A": 3.58, "Voronoi_volume_A3": 11.4}, "nearest_atom_to_that_site_now_A": 2.45, "Ag_to_that_A": 4.36, "over_the_lowest_form_eV": {"r²SCAN": 0.15}}], "lowest_form_over_the_lowest_state_of_Ag_here_eV": {"r²SCAN": 1.0, "PBEsol": 1.11, "RPBE": 0.87}, "main_hops": [{"hop": 1, "between_forms": ["A", "A"], "atoms_that_move_A": [["Ag", 2.24]], "Ag_at_the_top": {"neighbours_A": {"Cu": [2.44, 2.44, 2.44, 2.44, 2.77, 2.77, 2.77, 2.77]}, "next_atom_beyond_those_A": 3.3, "Voronoi_volume_A3": 15.3, "Bader_charge_e": -0.05}, "top_over_its_two_ends_eV": {"r²SCAN": [0.63, 0.63]}, "top_over_the_lowest_form_eV": {"r²SCAN": 0.63}}, {"hop": 2, "between_forms": ["A", "B"], "atoms_that_move_A": [["Cu", 2.43]], "Cu_at_the_top": {"neighbours_A": {"Cu": [2.34, 2.34, 2.34, 2.34]}, "next_atom_beyond_those_A": 2.72, "Voronoi_volume_A3": 14.4, "Bader_charge_e": 0.08}, "top_over_its_two_ends_eV": {"r²SCAN": [0.8, 0.65]}, "top_over_the_lowest_form_eV": {"r²SCAN": 0.8}}], "lowest_route_in_any_direction": {"hops_in_a_repeat": 7, "repeat_A": 2.53, "highest_hop": 2, "migration_barrier_eV": {"r²SCAN": 0.8, "PBEsol": 0.81, "RPBE": 0.69}}}, {"defect": "Ag as an interstitial, or on a site beside an interstitial Cu atom", "not_calculated": "The learned potential put this defect's forms, and any routes that it found, over 1 eV above another's."}], "at_the_boundary": [{"defect": "Ag on a site", "searched": {"PET-MAD": {"starts": 36, "forms": 20}, "r²SCAN": {"forms": 2}}, "forms": [{"form": "A", "Ag": {"height_A": 0.83, "neighbours_A": {"Cu": [2.65, 2.65, 2.66, 2.66, 2.67, 2.67, 2.68, 2.68, 2.7, 2.7, 2.7, 2.7]}, "next_atom_beyond_those_A": 3.5, "Voronoi_volume_A3": 13.9, "from_the_nearest_Cu_site_A": 0.03, "Bader_charge_e": -0.12}, "over_the_lowest_form_eV": {"r²SCAN": 0.0}}], "lowest_form_over_the_lowest_state_of_Ag_here_eV": {"r²SCAN": 0.0, "PBEsol": 0.0, "RPBE": 0.0}}, {"defect": "Ag in place of Cu, with one Cu vacancy", "searched": {"PET-MAD": {"starts": 292, "forms": 278, "paths": 185}, "r²SCAN": {"forms": 30, "paths": 25, "further_tops_looked_at": 5}}, "forms": [{"form": "A", "Ag": {"height_A": 0.33, "neighbours_A": {"Cu": [2.59, 2.6, 2.63, 2.68, 2.7, 2.71, 2.8, 2.9, 2.97, 3.02, 3.02, 3.19]}, "next_atom_beyond_those_A": 3.39, "Voronoi_volume_A3": 15.8, "from_the_nearest_Cu_site_A": 0.83, "Bader_charge_e": -0.02}, "emptiest_Cu_site_before_it_was_emptied": {"height_A": 1.08, "neighbours_A": {"Cu": [2.35, 2.47, 2.47, 2.47, 2.5, 2.51, 2.52, 2.53, 2.6, 2.61]}, "next_atom_beyond_those_A": 3.19, "Voronoi_volume_A3": 12.2}, "nearest_atom_to_that_site_now_A": 1.52, "Ag_to_that_A": 1.52, "over_the_lowest_form_eV": {"r²SCAN": 0.0}}, {"form": "B", "Ag": {"height_A": 0.86, "neighbours_A": {"Cu": [2.47, 2.54, 2.6, 2.65, 2.66, 2.67, 2.7, 2.76, 2.8, 2.83, 3.09]}, "next_atom_beyond_those_A": 3.15, "Voronoi_volume_A3": 14.5, "from_the_nearest_Cu_site_A": 0.72, "Bader_charge_e": -0.12}, "emptiest_Cu_site_before_it_was_emptied": {"height_A": 1.08, "neighbours_A": {"Cu": [2.35, 2.47, 2.47, 2.47, 2.51, 2.51, 2.52, 2.54, 2.61, 2.62]}, "next_atom_beyond_those_A": 3.17, "Voronoi_volume_A3": 12.2}, "nearest_atom_to_that_site_now_A": 1.32, "Ag_to_that_A": 2.17, "host_atoms_well_off_their_sites": 4, "over_the_lowest_form_eV": {"r²SCAN": 0.18}}, {"form": "C", "Ag": {"height_A": 0.9, "neighbours_A": {"Cu": [2.46, 2.54, 2.6, 2.65, 2.66, 2.67, 2.7, 2.76, 2.8, 2.83, 3.09]}, "next_atom_beyond_those_A": 3.14, "Voronoi_volume_A3": 14.5, "from_the_nearest_Cu_site_A": 0.41, "Bader_charge_e": -0.12}, "emptiest_Cu_site_before_it_was_emptied": {"height_A": 1.08, "neighbours_A": {"Cu": [2.35, 2.47, 2.47, 2.47, 2.51, 2.51, 2.52, 2.53, 2.6, 2.61]}, "next_atom_beyond_those_A": 3.19, "Voronoi_volume_A3": 12.2}, "nearest_atom_to_that_site_now_A": 1.44, "Ag_to_that_A": 2.25, "host_atoms_well_off_their_sites": 1, "over_the_lowest_form_eV": {"r²SCAN": 0.18}}, {"form": "D", "Ag": {"height_A": 0.89, "neighbours_A": {"Cu": [2.46, 2.54, 2.6, 2.65, 2.66, 2.67, 2.7, 2.77, 2.81, 2.83, 3.09]}, "next_atom_beyond_those_A": 3.14, "Voronoi_volume_A3": 14.5, "from_the_nearest_Cu_site_A": 0.67, "Bader_charge_e": -0.12}, "emptiest_Cu_site_before_it_was_emptied": {"height_A": 1.08, "neighbours_A": {"Cu": [2.35, 2.47, 2.47, 2.47, 2.51, 2.51, 2.52, 2.53, 2.6, 2.61]}, "next_atom_beyond_those_A": 3.19, "Voronoi_volume_A3": 12.2}, "nearest_atom_to_that_site_now_A": 1.31, "Ag_to_that_A": 4.32, "host_atoms_well_off_their_sites": 4, "over_the_lowest_form_eV": {"r²SCAN": 0.21}}, {"form": "E", "Ag": {"height_A": 0.91, "neighbours_A": {"Cu": [2.48, 2.48, 2.53, 2.55, 2.69, 2.77, 2.79, 2.86, 2.86, 2.92, 2.96, 2.99, 3.1]}, "next_atom_beyond_those_A": 3.74, "Voronoi_volume_A3": 14.5, "from_the_nearest_Cu_site_A": 0.8, "Bader_charge_e": -0.11}, "emptiest_Cu_site_before_it_was_emptied": {"height_A": 1.08, "neighbours_A": {"Cu": [2.35, 2.47, 2.47, 2.47, 2.51, 2.51, 2.52, 2.54, 2.61, 2.61]}, "next_atom_beyond_those_A": 3.16, "Voronoi_volume_A3": 12.2}, "nearest_atom_to_that_site_now_A": 1.72, "Ag_to_that_A": 1.72, "host_atoms_well_off_their_sites": 1, "over_the_lowest_form_eV": {"r²SCAN": 0.27}}], "lowest_form_over_the_lowest_state_of_Ag_here_eV": {"r²SCAN": 0.46, "PBEsol": 0.53, "RPBE": 0.39}, "main_hops": [{"hop": 1, "between_forms": ["one that isn't listed", "one that isn't listed"], "atoms_that_move_A": [["Cu", 1.73], ["Cu", 1.3], ["Cu", 1.06]], "Cu_at_the_top": {"height_A": 0.93, "neighbours_A": {"Cu": [2.33, 2.34, 2.41, 2.44, 2.53, 2.58, 2.65]}, "next_atom_beyond_those_A": 2.97, "Voronoi_volume_A3": 13.2, "Bader_charge_e": 0.02}, "top_over_the_lowest_form_eV": {"r²SCAN": 0.47}}, {"hop": 2, "between_forms": ["one that isn't listed", "one that isn't listed"], "atoms_that_move_A": [["Cu", 2.12], ["Cu", 2.09], ["Cu", 1.35], ["Ag", 0.92]], "Ag_at_the_top": {"height_A": 0.85, "neighbours_A": {"Cu": [2.47, 2.56, 2.6, 2.63, 2.69, 2.69, 2.7, 2.75, 2.78, 2.79, 2.8]}, "next_atom_beyond_those_A": 3.14, "Voronoi_volume_A3": 14.0, "Bader_charge_e": -0.11}, "top_over_the_lowest_form_eV": {"r²SCAN": 0.47}}, {"hop": 3, "between_forms": ["one that isn't listed", "one that isn't listed"], "atoms_that_move_A": [["Cu", 2.11], ["Cu", 2.03], ["Cu", 1.32], ["Ag", 0.81]], "Ag_at_the_top": {"height_A": 0.88, "neighbours_A": {"Cu": [2.47, 2.56, 2.6, 2.63, 2.69, 2.69, 2.7, 2.75, 2.78, 2.78, 2.82]}, "next_atom_beyond_those_A": 3.14, "Voronoi_volume_A3": 14.0, "Bader_charge_e": -0.11}, "top_over_the_lowest_form_eV": {"r²SCAN": 0.48}}, {"hop": 4, "between_forms": ["D", "E"], "atoms_that_move_A": [["Cu", 1.88], ["Cu", 1.43], ["Ag", 1.37]], "Ag_at_the_top": {"height_A": 0.92, "neighbours_A": {"Cu": [2.51, 2.53, 2.6, 2.61, 2.7, 2.74, 2.77, 2.78, 2.83, 2.96, 2.98, 3.09, 3.13, 3.15]}, "next_atom_beyond_those_A": 3.71, "Voronoi_volume_A3": 14.6, "Bader_charge_e": -0.1}, "top_over_its_two_ends_eV": {"r²SCAN": [0.27, 0.21]}, "top_over_the_lowest_form_eV": {"r²SCAN": 0.48}}, {"hop": 5, "between_forms": ["one that isn't listed", "one that isn't listed"], "atoms_that_move_A": [["Cu", 1.86], ["Cu", 1.07], ["Cu", 0.83]], "Cu_at_the_top": {"height_A": 0.91, "neighbours_A": {"Cu": [2.39, 2.41, 2.44, 2.44, 2.63, 2.63, 2.65, 2.85, 2.99, 2.99], "Ag": [2.86]}, "next_atom_beyond_those_A": 3.05, "Voronoi_volume_A3": 13.6, "Bader_charge_e": 0.04}, "top_over_the_lowest_form_eV": {"r²SCAN": 0.55}}, {"hop": 6, "between_forms": ["one that isn't listed", "one that isn't listed"], "atoms_that_move_A": [["Cu", 1.48]], "Cu_at_the_top": {"height_A": 0.38, "neighbours_A": {"Cu": [2.44, 2.5, 2.56, 2.57, 2.66, 2.8, 2.86, 2.89, 2.9], "Ag": [2.63]}, "next_atom_beyond_those_A": 3.1, "Voronoi_volume_A3": 14.7, "Bader_charge_e": 0.1}, "top_over_the_lowest_form_eV": {"r²SCAN": 0.56}}, {"hop": 7, "between_forms": ["one that isn't listed", "one that isn't listed"], "atoms_that_move_A": [["Cu", 1.86], ["Cu", 1.05]], "Cu_at_the_top": {"height_A": 0.94, "neighbours_A": {"Cu": [2.41, 2.42, 2.44, 2.51, 2.55, 2.62, 2.77, 2.91, 2.91, 2.95], "Ag": [2.69]}, "next_atom_beyond_those_A": 3.11, "Voronoi_volume_A3": 13.6, "Bader_charge_e": 0.03}, "top_over_the_lowest_form_eV": {"r²SCAN": 0.57}}, {"hop": 8, "between_forms": ["B", "C"], "atoms_that_move_A": [["Ag", 1.97], ["Cu", 1.26], ["Cu", 1.26]], "Ag_at_the_top": {"height_A": 0.88, "neighbours_A": {"Cu": [2.44, 2.44, 2.51, 2.51, 2.74, 2.74, 2.75, 2.98, 3.01]}, "next_atom_beyond_those_A": 3.07, "Voronoi_volume_A3": 14.7, "Bader_charge_e": -0.08}, "top_over_its_two_ends_eV": {"r²SCAN": [0.42, 0.42]}, "top_over_the_lowest_form_eV": {"r²SCAN": 0.6}}], "lowest_route_along_[310]": {"hops_in_a_repeat": 17, "repeat_A": {"[310]": 5.65, "[-130]": 0.0}, "highest_hop": 4, "migration_barrier_eV": {"r²SCAN": 0.48, "PBEsol": 0.48, "RPBE": 0.4}}, "lowest_route_along_[-130]": {"highest_hop": 8}}, {"defect": "Ag as an interstitial, or on a site beside an interstitial Cu atom", "searched": {"PET-MAD": {"starts": 258, "forms": 228, "paths": 1396}, "r²SCAN": {"forms": 31, "paths": 18, "further_tops_looked_at": 34}}, "forms": [{"form": "A", "Ag": {"height_A": 0.88, "neighbours_A": {"Cu": [2.66, 2.66, 2.67, 2.67, 2.68, 2.68, 2.69, 2.69, 2.7, 2.7, 2.7, 2.7]}, "next_atom_beyond_those_A": 3.46, "Voronoi_volume_A3": 14.1, "from_the_nearest_Cu_site_A": 0.03, "Bader_charge_e": -0.1}, "Cu_atom_farthest_off_a_site": {"height_A": 0.88, "neighbours_A": {"Cu": [2.27, 2.33, 2.33, 2.42, 2.42, 2.47, 2.47, 2.6, 2.61]}, "next_atom_beyond_those_A": 3.04, "Voronoi_volume_A3": 11.5, "from_the_nearest_Cu_site_A": 1.14}, "Ag_to_that_A": 4.52, "host_atoms_well_off_their_sites": 6, "over_the_lowest_form_eV": {"r²SCAN": 0.0}}, {"form": "B", "Ag": {"height_A": 0.84, "neighbours_A": {"Cu": [2.65, 2.65, 2.67, 2.67, 2.68, 2.68, 2.68, 2.68, 2.7, 2.7, 2.71, 2.71]}, "next_atom_beyond_those_A": 3.5, "Voronoi_volume_A3": 13.9, "from_the_nearest_Cu_site_A": 0.01, "Bader_charge_e": -0.11}, "Cu_atom_farthest_off_a_site": {"height_A": 0.9, "neighbours_A": {"Cu": [2.29, 2.33, 2.33, 2.39, 2.4, 2.49, 2.52, 2.59, 2.61]}, "next_atom_beyond_those_A": 2.98, "Voronoi_volume_A3": 11.5, "from_the_nearest_Cu_site_A": 1.15}, "Ag_to_that_A": 3.73, "host_atoms_well_off_their_sites": 6, "over_the_lowest_form_eV": {"r²SCAN": 0.02}}, {"form": "C", "Ag": {"height_A": 0.84, "neighbours_A": {"Cu": [2.65, 2.65, 2.67, 2.67, 2.68, 2.68, 2.68, 2.68, 2.7, 2.7, 2.71, 2.71]}, "next_atom_beyond_those_A": 3.5, "Voronoi_volume_A3": 14.0, "from_the_nearest_Cu_site_A": 0.02, "Bader_charge_e": -0.1}, "Cu_atom_farthest_off_a_site": {"height_A": 0.9, "neighbours_A": {"Cu": [2.29, 2.32, 2.33, 2.39, 2.4, 2.49, 2.53, 2.59, 2.6]}, "next_atom_beyond_those_A": 2.97, "Voronoi_volume_A3": 11.5, "from_the_nearest_Cu_site_A": 1.15}, "Ag_to_that_A": 3.74, "host_atoms_well_off_their_sites": 6, "over_the_lowest_form_eV": {"r²SCAN": 0.02}}, {"form": "D", "Ag": {"height_A": 0.93, "neighbours_A": {"Cu": [2.46, 2.55, 2.62, 2.62, 2.63, 2.63, 2.67, 2.67, 2.7, 2.8, 2.85, 3.06]}, "next_atom_beyond_those_A": 3.3, "Voronoi_volume_A3": 13.7, "from_the_nearest_Cu_site_A": 0.22, "Bader_charge_e": -0.09}, "Cu_atom_farthest_off_a_site": {"height_A": 0.68, "neighbours_A": {"Cu": [2.27, 2.27, 2.32, 2.37, 2.41, 2.45, 2.56, 2.61, 2.85, 2.9], "Ag": [2.8]}, "next_atom_beyond_those_A": 3.56, "Voronoi_volume_A3": 11.5, "from_the_nearest_Cu_site_A": 1.25}, "Ag_to_that_A": 2.8, "host_atoms_well_off_their_sites": 2, "over_the_lowest_form_eV": {"r²SCAN": 0.37}}, {"form": "E", "Ag": {"height_A": 0.88, "neighbours_A": {"Cu": [2.46, 2.53, 2.56, 2.58, 2.61, 2.62, 2.68, 2.71, 2.75, 2.82, 2.88, 2.9, 2.91]}, "next_atom_beyond_those_A": 3.29, "Voronoi_volume_A3": 13.4, "from_the_nearest_Cu_site_A": 0.3, "Bader_charge_e": -0.12}, "Cu_atom_farthest_off_a_site": {"height_A": 0.52, "neighbours_A": {"Cu": [2.21, 2.25, 2.3, 2.33, 2.39, 2.42, 2.45, 2.52, 2.69]}, "next_atom_beyond_those_A": 3.05, "Voronoi_volume_A3": 11.0, "from_the_nearest_Cu_site_A": 1.42}, "Ag_to_that_A": 4.41, "host_atoms_well_off_their_sites": 2, "over_the_lowest_form_eV": {"r²SCAN": 0.39}}, {"form": "F", "Ag": {"height_A": 0.88, "neighbours_A": {"Cu": [2.47, 2.53, 2.55, 2.57, 2.58, 2.58, 2.69, 2.74, 2.75, 2.76, 2.94]}, "next_atom_beyond_those_A": 3.14, "Voronoi_volume_A3": 13.5, "from_the_nearest_Cu_site_A": 0.67, "Bader_charge_e": -0.13}, "Cu_atom_farthest_off_a_site": {"height_A": 0.48, "neighbours_A": {"Cu": [2.25, 2.27, 2.32, 2.39, 2.41, 2.44, 2.61, 2.62, 2.82], "Ag": [2.53]}, "next_atom_beyond_those_A": 3.42, "Voronoi_volume_A3": 11.1, "from_the_nearest_Cu_site_A": 1.74}, "Ag_to_that_A": 2.53, "host_atoms_well_off_their_sites": 5, "over_the_lowest_form_eV": {"r²SCAN": 0.44}}, {"form": "G", "Ag": {"height_A": 1.05, "neighbours_A": {"Cu": [2.47, 2.49, 2.5, 2.56, 2.58, 2.63, 2.64, 2.65, 2.66, 2.66, 2.71]}, "next_atom_beyond_those_A": 3.34, "Voronoi_volume_A3": 13.0, "from_the_nearest_Cu_site_A": 0.12, "Bader_charge_e": -0.17}, "Cu_atom_farthest_off_a_site": {"height_A": 0.9, "neighbours_A": {"Cu": [2.27, 2.31, 2.32, 2.33, 2.35, 2.44, 2.47, 2.58, 2.68]}, "next_atom_beyond_those_A": 3.03, "Voronoi_volume_A3": 11.3, "from_the_nearest_Cu_site_A": 1.24}, "Ag_to_that_A": 4.61, "host_atoms_well_off_their_sites": 6, "over_the_lowest_form_eV": {"r²SCAN": 0.52}}, {"form": "H", "Ag": {"height_A": 1.04, "neighbours_A": {"Cu": [2.4, 2.43, 2.43, 2.49, 2.49, 2.51, 2.75, 2.83, 2.9, 2.94, 2.95]}, "next_atom_beyond_those_A": 3.16, "Voronoi_volume_A3": 13.1, "from_the_nearest_Cu_site_A": 0.83, "Bader_charge_e": -0.15}, "Cu_atom_farthest_off_a_site": {"height_A": 0.57, "neighbours_A": {"Cu": [2.26, 2.34, 2.34, 2.41, 2.42, 2.46, 2.52], "Ag": [2.4]}, "next_atom_beyond_those_A": 2.8, "Voronoi_volume_A3": 11.4, "from_the_nearest_Cu_site_A": 1.42}, "Ag_to_that_A": 2.4, "host_atoms_well_off_their_sites": 3, "over_the_lowest_form_eV": {"r²SCAN": 0.75}}, {"form": "I", "Ag": {"height_A": 0.73, "neighbours_A": {"Cu": [2.39, 2.43, 2.44, 2.49, 2.49, 2.51, 2.75, 2.83, 2.91, 2.94, 2.96]}, "next_atom_beyond_those_A": 3.12, "Voronoi_volume_A3": 13.1, "from_the_nearest_Cu_site_A": 1.53, "Bader_charge_e": -0.15}, "host_atoms_well_off_their_sites": 5, "over_the_lowest_form_eV": {"r²SCAN": 0.76}}], "lowest_form_over_the_lowest_state_of_Ag_here_eV": {"r²SCAN": 0.66, "PBEsol": 0.69, "RPBE": 0.56}, "main_hops": [{"hop": 1, "between_forms": ["one that isn't listed", "D"], "atoms_that_move_A": [["Cu", 1.33], ["Cu", 1.24], ["Cu", 1.18]], "Cu_at_the_top": {"height_A": 0.07, "neighbours_A": {"Cu": [2.26, 2.26, 2.3, 2.31, 2.37, 2.38, 2.38, 2.47, 2.66, 2.85]}, "next_atom_beyond_those_A": 3.58, "Voronoi_volume_A3": 10.4, "Bader_charge_e": -0.14}, "top_over_the_lowest_form_eV": {"r²SCAN": 0.75}}, {"hop": 2, "between_forms": ["one that isn't listed", "H"], "atoms_that_move_A": [["Ag", 1.07], ["Cu", 0.99]], "Ag_at_the_top": {"height_A": 0.95, "neighbours_A": {"Cu": [2.41, 2.42, 2.47, 2.48, 2.53, 2.57, 2.68, 2.78, 2.82]}, "next_atom_beyond_those_A": 3.06, "Voronoi_volume_A3": 13.3, "Bader_charge_e": -0.13}, "top_over_the_lowest_form_eV": {"r²SCAN": 0.77}}, {"hop": 3, "between_forms": ["F", "E"], "atoms_that_move_A": [["Ag", 2.61], ["Cu", 2.29], ["Cu", 1.77], ["Cu", 1.25]], "Ag_at_the_top": {"height_A": 0.76, "neighbours_A": {"Cu": [2.43, 2.43, 2.49, 2.51, 2.55, 2.55, 2.61, 2.68, 2.78, 2.88]}, "next_atom_beyond_those_A": 3.1, "Voronoi_volume_A3": 13.1, "Bader_charge_e": -0.16}, "top_over_its_two_ends_eV": {"r²SCAN": [0.36, 0.41]}, "top_over_the_lowest_form_eV": {"r²SCAN": 0.8}}, {"hop": 4, "between_forms": ["H", "D"], "atoms_that_move_A": [["Cu", 1.37], ["Cu", 1.37], ["Cu", 1.11], ["Cu", 0.89], ["Cu", 0.86]], "Cu_at_the_top": {"height_A": 0.37, "neighbours_A": {"Cu": [2.22, 2.32, 2.33, 2.37, 2.37, 2.38, 2.41, 2.44, 2.47]}, "next_atom_beyond_those_A": 3.15, "Voronoi_volume_A3": 10.6, "Bader_charge_e": -0.14}, "top_over_its_two_ends_eV": {"r²SCAN": [0.06, 0.44]}, "top_over_the_lowest_form_eV": {"r²SCAN": 0.81}}, {"hop": 5, "between_forms": ["one that isn't listed", "one that isn't listed"], "atoms_that_move_A": [["Cu", 1.53], ["Ag", 1.19], ["Cu", 0.9]], "Ag_at_the_top": {"height_A": 1.01, "neighbours_A": {"Cu": [2.42, 2.43, 2.49, 2.5, 2.55, 2.55, 2.6, 2.69, 2.8, 2.9]}, "next_atom_beyond_those_A": 3.07, "Voronoi_volume_A3": 13.1, "Bader_charge_e": -0.16}, "top_over_the_lowest_form_eV": {"r²SCAN": 0.81}}, {"hop": 6, "between_forms": ["one that isn't listed", "I"], "atoms_that_move_A": [["Cu", 1.53], ["Ag", 1.17], ["Cu", 0.88]], "Ag_at_the_top": {"height_A": 0.76, "neighbours_A": {"Cu": [2.43, 2.43, 2.5, 2.51, 2.55, 2.55, 2.61, 2.68, 2.78, 2.87]}, "next_atom_beyond_those_A": 3.1, "Voronoi_volume_A3": 13.1, "Bader_charge_e": -0.16}, "top_over_the_lowest_form_eV": {"r²SCAN": 0.81}}, {"hop": 7, "between_forms": ["I", "G"], "atoms_that_move_A": [["Cu", 1.62], ["Ag", 1.47], ["Cu", 1.35]], "Ag_at_the_top": {"height_A": 0.99, "neighbours_A": {"Cu": [2.37, 2.42, 2.46, 2.5, 2.55, 2.6, 2.67, 2.69, 2.73, 2.89, 2.92]}, "next_atom_beyond_those_A": 3.31, "Voronoi_volume_A3": 13.0, "Bader_charge_e": -0.18}, "top_over_its_two_ends_eV": {"r²SCAN": [0.08, 0.31]}, "top_over_the_lowest_form_eV": {"r²SCAN": 0.84}}], "lowest_route_along_[310]": {"hops_in_a_repeat": 17, "repeat_A": {"[310]": 5.65, "[-130]": 0.0}, "highest_hop": 7, "migration_barrier_eV": {"r²SCAN": 0.84, "PBEsol": 0.86, "RPBE": 0.72}}, "lowest_route_along_[-130]": {"hops_in_a_repeat": 13, "repeat_A": {"[310]": 0.0, "[-130]": 5.65}, "highest_hop": 4, "migration_barrier_eV": {"r²SCAN": 0.81, "PBEsol": 0.84, "RPBE": 0.7}}}], "result": {"in the perfect crystal": {"carried_in_r²SCAN_by": "Ag in place of Cu, with one Cu vacancy", "activation_energy_eV": {"r²SCAN": 1.8, "PBEsol": 1.92, "RPBE": 1.56}}, "along [310]": {"carried_in_r²SCAN_by": "Ag in place of Cu, with one Cu vacancy", "activation_energy_eV": {"r²SCAN": 0.94, "PBEsol": 1.01, "RPBE": 0.79}}, "along [-130]": {"carried_in_r²SCAN_by": "Ag in place of Cu, with one Cu vacancy"}, "segregation_energy_eV_negative_if_bound": {"r²SCAN": -0.52, "PBEsol": -0.51, "RPBE": -0.44}, "easiest_top_over_the_lowest_state_in_the_perfect_crystal_eV": {"r²SCAN": 0.42, "PBEsol": 0.5, "RPBE": 0.36}, "easiest_direction_less_the_perfect_crystal_eV": {"r²SCAN": -0.86, "PBEsol": -0.91, "RPBE": -0.76}, "with_the_segregation_energy_counted": {"about": "That difference plus the segregation energy is the change in the activation energy of the flux of Ag, while it's dilute and in equilibrium with the perfect crystal. A strongly bound one soon fills its sites, and then gains less.", "easiest_direction_less_the_perfect_crystal_eV": {"r²SCAN": -1.38, "PBEsol": -1.42, "RPBE": -1.2}, "agreement": "The methods agree on the sign. In r²SCAN, PBEsol and RPBE that flux has a lower activation energy along the boundary. They span 0.22 eV, or 15% of the largest."}, "log10_rates": {"about": "The common logarithm of (kT/h) exp(−E/kT), per second, with that activation energy as E. The prefactor is assumed, and entropies and correlation are left out, so it may be off by a few powers of ten.", "at_100_C": {"easiest direction": {"r²SCAN": 0.2, "PBEsol": -0.8, "RPBE": 2.2, "spread": 3.0}, "perfect crystal": {"r²SCAN": -11.4, "PBEsol": -13.0, "RPBE": -8.2, "spread": 4.8}}, "at_400_C": {"easiest direction": {"r²SCAN": 6.1, "PBEsol": 5.6, "RPBE": 7.2, "spread": 1.6}, "perfect crystal": {"r²SCAN": -0.3, "PBEsol": -1.2, "RPBE": 1.5, "spread": 2.7}}}}, "structures": {"of": "Ag in place of Cu, with one Cu vacancy, at the boundary, relaxed in r²SCAN", "cell_A": [[5.6536, 5.6536, 0.0], [-5.6536, 5.6536, 0.0], [-2.8221, -0.5261, 27.4167]], "boundary_at_z_A": 13.71, "symbols": "Cu Cu Cu Cu Cu Cu Cu Cu Cu Cu Cu Cu Cu Cu Cu Cu Cu Cu Cu Cu Cu Cu Cu Cu Cu Cu Cu Cu Cu Cu Cu Cu Cu Cu Cu Cu Cu Cu Cu Cu Cu Cu Cu Cu Cu Cu Cu Cu Cu Cu Cu Cu Cu Cu Cu Cu Cu Cu Cu Cu Cu Cu Cu Cu Cu Cu Cu Cu Cu Cu Cu Cu Cu Cu Cu Cu Cu Cu Cu Cu Cu Cu Cu Cu Cu Cu Cu Cu Cu Cu Cu Cu Cu Cu Cu Cu Cu Cu Cu Cu Cu Cu Cu Cu Cu Cu Cu Cu Cu Cu Cu Cu Cu Cu Cu Cu Cu Cu Cu Cu Cu Cu Cu Cu Cu Cu Cu Cu Cu Cu Cu Cu Cu Cu Cu Cu Cu Cu Cu Cu Cu Cu Cu Cu Cu Cu Cu Cu Ag", "lowest_form_A": [[1.96, 0.35, 0.18], [5.44, 4.82, 0.18], [0.78, 2.52, 0.18], [4.26, 1.34, 0.19], [-1.39, 2.63, 25.44], [-0.22, 4.8, 25.44], [0.78, 1.45, 25.44], [1.96, 3.62, 25.45], [-2.54, 0.31, 25.66], [0.28, 3.14, 27.38], [1.96, 6.0, 0.18], [5.44, 10.48, 0.18], [0.78, 8.18, 0.18], [4.26, 7.0, 0.19], [-1.39, 8.29, 25.44], [-0.22, 10.46, 25.44], [0.78, 7.11, 25.44], [1.96, 9.28, 25.45], [-2.54, 5.96, 25.66], [0.28, 8.8, 27.38], [1.46, 4.21, 1.92], [2.57, 1.98, 1.93], [3.68, 5.33, 1.92], [4.8, 3.1, 1.93], [0.3, 0.83, 1.99], [-0.25, 4.76, 3.74], [4.27, 1.37, 3.74], [0.88, 2.51, 3.74], [2.02, 0.24, 3.73], [3.14, 3.64, 3.74], [0.34, 0.79, 5.52], [2.6, 1.92, 5.53], [4.86, 3.05, 5.53], [1.47, 4.19, 5.53], [3.73, 5.31, 5.53], [4.31, 1.34, 7.32], [2.04, 0.21, 7.33], [0.92, 2.47, 7.32], [3.18, 3.6, 7.32], [-0.21, 4.73, 7.33], [2.64, 1.89, 9.12], [3.75, 5.28, 9.13], [1.52, 4.15, 9.12], [-0.76, 3.01, 9.11], [0.36, 0.77, 9.12], [-0.17, 4.68, 10.86], [3.19, 3.54, 10.97], [0.98, 2.45, 10.91], [2.09, 0.2, 10.89], [4.35, 1.29, 10.95], [-0.5, 3.1, 12.74], [0.34, 0.73, 12.62], [3.78, 5.23, 12.67], [2.65, 1.81, 12.77], [-0.48, 4.97, 14.69], [0.77, 1.61, 14.75], [2.93, 0.39, 14.77], [-1.51, 2.66, 14.82], [1.31, -0.18, 16.53], [0.22, 3.25, 16.51], [-0.9, 0.93, 16.52], [3.58, 4.36, 16.47], [2.43, 2.1, 16.55], [3.04, 0.38, 18.32], [0.78, 1.51, 18.32], [1.91, 3.78, 18.31], [-1.46, 2.63, 18.32], [-0.34, 4.9, 18.32], [2.49, 2.06, 20.11], [-2.03, 4.31, 20.1], [1.36, -0.21, 20.11], [-0.9, 0.92, 20.11], [0.23, 3.19, 20.12], [3.07, 0.34, 21.89], [1.95, 3.73, 21.9], [0.81, 1.46, 21.9], [-1.46, 2.6, 21.9], [-0.32, 4.87, 21.9], [0.27, 3.15, 23.64], [-0.89, 0.88, 23.7], [-2.01, 4.3, 23.71], [1.42, -0.24, 23.7], [2.54, 1.99, 23.7], [1.46, 9.86, 1.92], [2.57, 7.64, 1.93], [3.68, 10.98, 1.92], [4.8, 8.75, 1.93], [0.3, 6.48, 1.99], [-0.25, 10.41, 3.73], [4.27, 7.03, 3.74], [0.88, 8.17, 3.73], [2.02, 5.9, 3.74], [3.14, 9.29, 3.74], [0.33, 6.44, 5.52], [2.6, 7.58, 5.53], [4.86, 8.7, 5.53], [1.46, 9.84, 5.54], [3.73, 10.97, 5.53], [4.31, 6.99, 7.32], [2.05, 5.86, 7.32], [0.92, 8.12, 7.33], [3.18, 9.26, 7.33], [-0.22, 10.38, 7.34], [2.64, 7.54, 9.12], [3.76, 10.94, 9.11], [1.5, 9.8, 9.13], [-0.76, 8.65, 9.13], [0.38, 6.41, 9.12], [-0.22, 10.35, 10.87], [3.22, 9.22, 10.93], [0.98, 8.06, 10.93], [2.1, 5.82, 10.94], [4.31, 7.01, 10.96], [1.47, 9.87, 12.61], [-0.64, 8.62, 12.7], [0.43, 6.19, 12.67], [3.78, 10.84, 12.68], [2.62, 7.61, 12.85], [-0.31, 10.5, 14.59], [0.75, 7.28, 14.74], [1.97, 9.4, 14.83], [3.05, 6.13, 14.78], [-1.6, 8.26, 14.8], [1.32, 5.47, 16.47], [0.18, 8.88, 16.52], [-0.94, 6.61, 16.52], [3.61, 10.01, 16.57], [2.46, 7.73, 16.59], [3.04, 6.01, 18.3], [0.77, 7.15, 18.32], [1.9, 9.42, 18.33], [-1.49, 8.3, 18.31], [-0.36, 10.55, 18.32], [2.49, 7.7, 20.1], [-2.03, 9.97, 20.11], [1.36, 5.45, 20.11], [-0.9, 6.58, 20.11], [0.23, 8.84, 20.11], [3.08, 5.99, 21.89], [1.95, 9.38, 21.89], [0.82, 7.12, 21.9], [-1.46, 8.25, 21.9], [-0.32, 10.52, 21.9], [0.27, 8.8, 23.64], [-0.89, 6.53, 23.7], [-2.01, 9.96, 23.71], [1.42, 5.42, 23.7], [2.54, 7.65, 23.7], [1.82, 3.96, 14.04]], "top_of_the_easiest_route_A": [[1.96, 0.35, 0.18], [5.44, 4.82, 0.18], [0.78, 2.52, 0.18], [4.26, 1.34, 0.19], [-1.39, 2.63, 25.44], [-0.22, 4.8, 25.44], [0.78, 1.45, 25.44], [1.96, 3.62, 25.45], [-2.54, 0.31, 25.66], [0.28, 3.14, 27.38], [1.96, 6.0, 0.18], [5.44, 10.48, 0.18], [0.78, 8.18, 0.18], [4.26, 7.0, 0.19], [-1.39, 8.29, 25.44], [-0.22, 10.46, 25.44], [0.78, 7.11, 25.44], [1.96, 9.28, 25.45], [-2.54, 5.96, 25.66], [0.28, 8.8, 27.38], [1.44, 4.27, 1.92], [2.55, 2.04, 1.92], [3.66, 5.38, 1.92], [4.78, 3.16, 1.92], [0.28, 0.88, 1.98], [-0.29, 4.87, 3.73], [4.23, 1.49, 3.72], [0.84, 2.63, 3.72], [1.98, 0.36, 3.72], [3.1, 3.75, 3.74], [0.28, 0.96, 5.51], [2.54, 2.09, 5.52], [4.8, 3.22, 5.52], [1.41, 4.35, 5.52], [3.67, 5.48, 5.52], [4.24, 1.56, 7.3], [1.97, 0.43, 7.31], [0.84, 2.69, 7.31], [3.1, 3.82, 7.3], [-0.29, 4.96, 7.31], [2.54, 2.16, 9.1], [3.66, 5.54, 9.1], [1.41, 4.42, 9.1], [-0.86, 3.3, 9.1], [0.27, 1.02, 9.1], [-0.27, 5.07, 10.85], [3.1, 3.87, 10.92], [0.84, 2.76, 10.88], [1.96, 0.51, 10.9], [4.24, 1.65, 10.9], [1.38, 4.48, 12.66], [-0.85, 3.44, 12.57], [0.18, 1.09, 12.64], [3.68, 5.55, 12.75], [2.48, 2.19, 12.74], [-0.25, 4.86, 14.6], [2.13, 3.58, 14.76], [1.22, 1.22, 14.77], [1.4, -0.5, 16.57], [0.36, 2.97, 16.46], [-0.8, 0.7, 16.6], [3.69, 4.17, 16.5], [2.65, 1.85, 16.58], [3.12, 0.14, 18.33], [0.88, 1.31, 18.32], [2.0, 3.57, 18.33], [-1.39, 2.42, 18.33], [-0.26, 4.67, 18.36], [2.55, 1.89, 20.12], [-1.97, 4.14, 20.12], [1.42, -0.37, 20.12], [-0.84, 0.77, 20.12], [0.3, 3.02, 20.14], [3.11, 0.23, 21.9], [1.99, 3.62, 21.92], [0.85, 1.36, 21.92], [-1.42, 2.49, 21.91], [-0.28, 4.76, 21.91], [0.28, 3.09, 23.65], [-0.87, 0.82, 23.71], [-1.99, 4.25, 23.7], [1.44, -0.29, 23.71], [2.56, 1.94, 23.72], [1.44, 9.92, 1.92], [2.55, 7.69, 1.92], [3.66, 11.04, 1.92], [4.78, 8.81, 1.92], [0.28, 6.54, 1.98], [-0.29, 10.53, 3.73], [4.23, 7.14, 3.72], [0.84, 8.28, 3.72], [1.98, 6.01, 3.72], [3.11, 9.4, 3.74], [0.28, 6.61, 5.51], [2.54, 7.74, 5.52], [4.8, 8.87, 5.52], [1.41, 10.01, 5.52], [3.67, 11.14, 5.52], [4.23, 7.21, 7.31], [1.97, 6.09, 7.3], [0.84, 8.35, 7.3], [3.1, 9.48, 7.31], [-0.29, 10.61, 7.3], [2.53, 7.82, 9.11], [3.66, 11.22, 9.09], [1.4, 10.08, 9.1], [-0.86, 8.94, 9.09], [0.28, 6.7, 9.09], [-0.31, 10.65, 10.89], [3.08, 9.58, 10.88], [0.84, 8.41, 10.91], [1.98, 6.14, 10.9], [4.22, 7.27, 10.87], [1.39, 10.2, 12.69], [-0.84, 8.99, 12.73], [0.29, 6.75, 12.8], [3.74, 11.34, 12.65], [2.57, 7.87, 12.61], [-0.31, 10.52, 14.63], [1.16, 8.49, 14.46], [2.81, 10.56, 14.64], [2.04, 6.14, 14.46], [-1.48, 7.55, 14.59], [1.4, 5.23, 16.57], [0.14, 8.62, 16.56], [-0.83, 6.3, 16.56], [3.76, 9.7, 16.6], [2.44, 7.53, 16.53], [3.1, 5.84, 18.32], [0.83, 6.96, 18.34], [1.97, 9.2, 18.34], [-1.42, 8.09, 18.37], [-0.3, 10.35, 18.36], [2.54, 7.55, 20.12], [-1.98, 9.82, 20.13], [1.42, 5.29, 20.12], [-0.85, 6.41, 20.13], [0.28, 8.68, 20.14], [3.11, 5.89, 21.9], [1.99, 9.28, 21.91], [0.85, 7.01, 21.91], [-1.42, 8.15, 21.91], [-0.28, 10.42, 21.91], [0.28, 8.75, 23.65], [-0.87, 6.48, 23.71], [-1.99, 9.9, 23.7], [1.44, 5.36, 23.71], [2.55, 7.59, 23.72], [-1.45, 2.15, 14.63]]}, "notes_on_the_results": {"doubts": ["For Ag in place of Cu, with one Cu vacancy, at the boundary: at its highest point along [310] the two sides have sheared by 0.4 Å, which one defect couldn't do to a wide boundary, so that barrier may depend on the cell's width."]}, "run_times": ["search for forms and paths on the learned potential PET-MAD, 24 runs (107 to 151 atoms): 3 to 5,897 s each on 8 vCPUs (AMD EPYC, Intel Xeon).", "search for forms and paths on the learned potential PET-MAD, 2 runs (149 to 151 atoms): 2,088 to 8,282 s each on 16 vCPUs (AMD EPYC, Intel Xeon).", "force constants on the learned potential PET-MAD, from which DFT's optimiser starts, 94 runs (149 to 151 atoms): 40 to 184 s each on 8 vCPUs (AMD EPYC, Intel Xeon).", "r²SCAN relaxations of forms, paths and saddles in the DFT code, 24 runs (149 to 151 atoms): 118 to 813 s each on 16 vCPUs (AMD EPYC 9755, Intel Xeon 6975P-C, Intel Xeon Platinum 8488C).", "r²SCAN single point, with a search for lower electronic states, in the DFT code, 2 runs (108 to 150 atoms): 371 to 1,723 s each on 16 vCPUs (AMD EPYC, Intel Xeon Platinum 8488C).", "PBEsol stresses of the perfect crystal, for its lattice, in the DFT code (1 atoms): 4 s on 16 vCPUs (AMD EPYC).", "PBEsol single point, with a search for lower electronic states, in the DFT code, 12 runs (149 to 151 atoms): 24 to 35 s each on one H100.", "RPBE stresses of the perfect crystal, for its lattice, in the DFT code (1 atoms): 5 s on 16 vCPUs (AMD EPYC).", "RPBE single point, with a search for lower electronic states, in the DFT code, 12 runs (149 to 151 atoms): 27 to 31 s each on one H100.", "r²SCAN relaxations of forms, paths and saddles in the DFT code, 91 runs (149 to 151 atoms): 10 to 43 s each on one H100.", "r²SCAN single point, with a search for lower electronic states, in the DFT code, 29 runs (149 to 151 atoms): 50 to 67 s each on one H100.", "r²SCAN single point, with a search for lower electronic states, in the DFT code, 6 runs (107 to 150 atoms): 30 to 59 s each on one H200.", "PBEsol single point, with a search for lower electronic states, in the DFT code (150 atoms): 23 s on one H200.", "RPBE single point, with a search for lower electronic states, in the DFT code (150 atoms): 24 s on one H200.", "r²SCAN relaxations of forms, paths and saddles in the DFT code, 5 runs (107 to 108 atoms): 112 to 217 s each on 8 vCPUs (AMD EPYC).", "PBEsol single point, with a search for lower electronic states, in the DFT code, 4 runs (107 to 108 atoms): 311 to 349 s each on 8 vCPUs (AMD EPYC).", "RPBE single point, with a search for lower electronic states, in the DFT code, 4 runs (107 to 108 atoms): 305 to 349 s each on 8 vCPUs (AMD EPYC)."]}